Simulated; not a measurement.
{"formula": "HfPtIn", "space_group": "P-62c", "property": "orbital make-up of the electronic states", "method": {"name": "r²SCAN, with Löwdin's projections of the states", "program": "our DFT code", "known_error": "In our tests on 61 crystals, our DFT code and VASP agreed within 0.05 eV on a centre and 1 point on a share nine times in ten, but another choice of orbitals often changes a share by 10 to 60% of itself, and typically moves a centre by 0.1 eV, or by 0.3 for an early metal's d and 0.7 for a metal's p."}, "notes": ["Our DFT code projects the states on free atoms' orbitals, made orthogonal by Löwdin's method, and our own script averages over energy, so counts and shares are approximate.", "A shell's centre is the mean energy of the middle 80% of its filled states, over all its element's atoms, and its marks are the means around their 10% and 90% points. Its count includes its share of the bonds, so a formally empty shell has one too.", "Energies are from the Fermi level, and states are counted down to −12 eV, or −17 for Hf 5d, In 5s and In 5p. A shell may have gaps between its marks, so its centre is a mean and needn't be a level. Weight in a distant band can pull a mark far out, and the centre too.", "Densities of states are of both spins, and are converged to about 5%, except beside narrow peaks and in dips. Those at the Fermi level are averaged over about 0.1 eV, so beside a steep edge they take in its tail.", "The rest of the states lies in shells that aren't named, such as most elements' outer s, or in no orbital, as between the atoms. Most metals' empty p shells aren't projected on, so their neighbours' counts and shares take in part of that weight.", "These states are calculated without spin–orbit coupling, which would split Hf 5d, In 5p and Pt 5d."], "caution": "The crystal's structure or ground state is in some doubt; see the notes after the results.", "structure": {"cell": {"a": 7.429, "c": 7.209}, "sites": [["Hf", "6h", 0.0201, 0.4085, 0.25], ["Pt", "2b", 0, 0, 0.25], ["Pt", "4f", "1/3", "2/3", 0.5368], ["In", "6g", 0.7301, 0, 0]], "relaxed_in": "r²SCAN", "starting_structure": "a guess, made by putting other elements into another crystal's structure, and relaxing or resizing it with learned potentials"}, "values": {"filled_shells": {"Hf 5d": {"electrons_per_atom": 2.9, "centre_eV": -2.69, "lower_mark_eV": -6.1, "upper_mark_eV": -0.5}, "Pt 5d": {"electrons_per_atom": 8.9, "centre_eV": -4.0, "lower_mark_eV": -5.3, "upper_mark_eV": -2.4}, "In 5s": {"electrons_per_atom": 1.1, "centre_eV": -6.63, "lower_mark_eV": -9.1, "upper_mark_eV": -2.2}, "In 5p": {"electrons_per_atom": 2.4, "centre_eV": -3.38, "lower_mark_eV": -7.1, "upper_mark_eV": -0.6}}, "states_at_the_fermi_level_per_eV_per_atom": 0.33, "mean_states_per_eV_per_atom_in_ranges_from_the_fermi_level": {"−1.5 to 0 eV": 0.55, "−0.3 to 0 eV": 0.3, "0 to 0.3 eV": 0.21, "0 to 1.5 eV": 0.48}, "shares_at_the_fermi_level_percent": {"Hf 5d": 56, "In 5p": 16, "Pt 5d": 15, "In 5s": 1, "the rest": 11}, "states_at_the_fermi_level_per_eV_per_atom_of_its_element": {"Hf 5d": 0.55, "Pt 5d": 0.15, "In 5s": 0.013, "In 5p": 0.16}}, "ground_state": {"method": "r²SCAN", "program": "our DFT code", "energy_above_hull_meV_per_atom": 1, "magnetic_order": "none"}, "notes_on_the_results": {"notes": ["Within 1.5 eV of the Fermi level the density of states, per eV and atom and averaged over about 0.1 eV, is highest (0.97) at the upper end of that range. Within 1.5 eV of the Fermi level it is lowest (0.15) at +0.25 eV.", "The remaining notes are on the crystal's structure and ground state.", "Learned potentials relaxed some other structures of this formula and put them higher, and DFT didn't calculate them, so one may still be lower."]}, "run_times": {"this_property": ["Our DFT code, r²SCAN single point with density of states (18 atoms, 180 k-points, 900-point k-mesh for the density of states): 91 s on 16 vCPUs (Intel Xeon)."]}}